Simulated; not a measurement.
{"material": "I4/mcm W₅Si₃(101) on Cmcm MgTi₂O₅(001)", "family": "metals on semiconductors and insulators", "design": {"substrate": "MgTi2O5", "film": "W5Si3", "fit": 1}, "method": "One abrupt interface between two stoichiometric slabs in vacuum, at 0 K, with the film strained to the substrate. Indices are on the axes of each space group's standard setting. Each crystal was relaxed beforehand in r²SCAN+rVV10 in VASP. The learned potential PET-MAD ranked its faces and endings, and with D3 chose the arrangement, and but for magnetic metals and some other magnets set the film's thinning and inner displacements and each slab's far face, which DFT holds as they are. r²SCAN+rVV10 in our DFT code (PAW, 480 eV, dipole correction) relaxed up to 6 Å on each side of the interface, and the same atoms of each slab alone, for up to three pairs of endings. The values are those of the pair with the highest work of separation less the cost of its two cuts, which is the potential's less what the bare slabs gain in DFT. Band edges are those of the unstrained bulk crystals in HSE06, plus any spin–orbit shift from r²SCAN in VASP, lined up by the atoms' potentials in each slab's middle, and followed to the interface along any field there.", "check_against_measurements": {"summary": "The barriers were compared with published measurements on 249 pairs, whatever face was measured and with a pair's two barriers related by its measured gap, and were 0.45 eV off for electrons and 0.53 for holes (root mean square), with the largest misses on wide gaps. Their differences between two substrates under one metal beat predicting none, though for electrons only narrowly without the gaps of over 5 eV, but those between two metals on one substrate didn't: they were 0.44 eV off against 0.38, though 70% of those measured at 0.2 eV or more had the right sign. The works were compared with those of 62 pairs, mostly from liquid drops on ceramics or glass and then raised by 28% (the median by which the solid metals' calculated surface energies exceed their liquids' measured surface tensions), and were 0.76 J/m² too high on average, most of all on nitrides, SiC and diamond, and their differences were worse than predicting none (1.04 against 0.54 J/m²). The dipole is unchecked. Where two metals' barriers were calculated to differ by 0.65 eV or more, the measured difference was typically a third of that, so a ranking of metals is the calculation's, and may not hold in real contacts. The 25 electron barriers that were calculated at 0.6 eV or less, with 1.5 eV or more for holes, were 0.5 eV too low on average. About a fifth of the library was added after this comparison: most of its magnets, ordered alloys and semimetals, every crystal of over 24 atoms, and those with Pr, Nd or a noble gas. Eleven electron barriers with those metals, seven of them Cr's, were then 0.77 eV off, or 0.43 without Cr on BN, which was 2.2 eV too low. Three more were stopped unfinished.", "properties": {"electron barrier": {"bar": "missed, with an error in a change of substrate of 0.63 eV, against a bar of 0.40 and 1.31 for predicting no change", "least_change_taken_as_resolved": "0.65 eV"}, "hole barrier": {"bar": "missed, with an error in a change of substrate of 0.80 eV, against a bar of 0.40 and 1.71 for predicting no change", "least_change_taken_as_resolved": "0.8 eV"}}, "failed": {"a barrier's change between two metals on one substrate": "an error of 0.44 eV, against a bar of 0.40 and 0.38 for predicting no change", "work of separation": "an error in a change of 1.04 J/m², against a bar of 0.45 and 0.54 for predicting no change"}}, "known_limit": "Against measurements of liquid metals on crystals with a gap, this method's works of separation did worse than predicting no change. They are those of ideal, clean faces, and can be many times the measured ones, above all on diamond, SiC and nitrides. Our DFT code often warns that a k-mesh, which is shifted off Γ, lacks the crystal's symmetry. For 107 bulk crystals with that warning, the HSE06 gaps were within 0.1 eV of VASP's. Its effect on the slabs is untested.", "warnings": ["Nothing tests how far the two crystals would react in time, or whether this interface could be grown. Other faces, endings or oxygen contents can give very different values."], "substrate": {"formula": "MgTi2O5", "space_group": "Cmcm", "lattice_lengths_A": [3.732, 9.705, 9.969], "face": "(001)", "cells_in_the_ending": 1, "outer_planes_before_relaxing": "O, TiO at 0.5 Å, TiO at 1.8 Å, O at 2.3 Å", "on_the_relaxed_bare_face": "each element's outermost atom lies at a depth of 0.0 Å for O, 0.7 Å for Ti and 3.6 Å for Mg", "hse06_gap_eV": 4.45, "r2scan_rvv10_gap_without_spin_orbit_coupling_eV": 3.23, "spin_orbit_coupling_included": false, "bare_ionisation_energy_eV": 8.08, "bare_electron_affinity_eV": 3.63}, "film": {"formula": "W5Si3", "space_group": "I4/mcm", "lattice_lengths_A": [9.595, 9.595, 4.925], "face": "(101)", "cells_in_the_ending": 1, "outer_planes_before_relaxing": "W, WSi at 0.5 Å, W₂Si at 0.8 Å, Si at 1.1 Å", "on_the_relaxed_bare_face": "each element's outermost atom lies at a depth of 0.0 Å for Si and 0.2 Å for W", "note": "The lattice lengths are the unstrained crystal's, and the bare levels the strained film's.", "bare_work_function_eV": 4.69}, "fit": "1 cell of W₅Si₃(101) on 3 of MgTi₂O₅(001), with [11-1] along [310], in 54.3 Å² and 144 atoms; the film is strained by +3.8% and +1.1% in the plane and −1.7% along its normal", "values": {"electron_barrier_eV": 0.66, "hole_barrier_eV": 3.79, "work_of_separation_J_per_m2": 1.97, "shortest_distance_across_A": 1.93, "interface_dipole_eV": 0.39}, "standard_errors": {"electron_barrier_eV": 0.08, "hole_barrier_eV": 0.08, "interface_dipole_eV": 0.02, "shortest_distance_across_A": 0.11}, "definitions": {"electron_barrier_eV": "The substrate's conduction edge less the Fermi level.", "hole_barrier_eV": "The Fermi level less the substrate's valence edge.", "work_of_separation_J_per_m2": "The energy to part the interface into two relaxed slabs, with the film still strained.", "shortest_distance_across_A": "The shortest distance between an atom of the substrate and one of the film.", "interface_dipole_eV": "How far joining raises the film's levels against the substrate's, from where a common vacuum level puts them.", "standard_errors": "Rough allowances for tied endings, a field in a slab, charge in r²SCAN's bands or a semimetal's gap on the k-mesh. They aren't statistical, and leave out the method's own error."}, "search": ["the learned potential PET-MAD, with D3's dispersion, relaxed 96 placings of 6 pairs of endings, and has a work of separation of 2.00 J/m² for this one", "MgTi₂O₅ ends, before relaxing and in one cell of its face, in O, TiO at 0.5 Å, TiO at 1.8 Å, O at 2.3 Å", "W₅Si₃ ends, before relaxing and in one cell of its face, in W, WSi at 0.5 Å, W₂Si at 0.8 Å, Si at 1.1 Å"], "other_endings": ["in the same DFT with W₅Si₃ ending in W, W at 0.7 Å, WSi at 1.2 Å, W₂Si at 1.5 Å, which ranks 0.20 J/m² behind: electron barrier 0.51 eV, hole barrier 3.94 eV, dipole +0.35 eV and work of separation 1.96 J/m², with a bare work function of 4.49 eV for W₅Si₃ and Si–O nearest across (its joined cell's furthest atom, of O, moved 0.71 Å; less sure, for charge in r²SCAN's own bands)", "in the same DFT with MgTi₂O₅ ending in MgO, O at 1.4 Å, TiO at 1.8 Å and W₅Si₃ ending in WSi, W₂Si at 0.4 Å, Si at 0.7 Å, W at 1.1 Å, which ranks 0.43 J/m² behind: electron barrier 0.58 eV, hole barrier 3.87 eV, dipole +2.21 eV and work of separation 1.76 J/m², with a bare ionisation energy of 6.24 eV for MgTi₂O₅, a bare work function of 4.58 eV for W₅Si₃ and W–O nearest across (its joined cell's furthest atom, of W, moved 0.47 Å; less sure, for charge in r²SCAN's own bands)", "another pair of endings ties with the first, in this ranking or in the potential's alone, so its values could have come first"], "bonding": "shortest distance across 1.93 Å (W–O, the film's atom first); contacts within 1.17 times their covalent radii and 0.7 Å of both atoms' shortest: W–O 7.4 per nm² at 1.93–2.13 Å, W–Ti 1.8 per nm² at 2.63 Å, Si–Ti 3.7 per nm² at 2.70–3.06 Å", "structure": {"cell_A": [[5.597, 4.853, 0.0], [-5.597, 4.853, 0.0], [0.0, 0.0, 44.8]], "symbols": "Mg O O Ti O O Ti O Mg O O Ti O O Ti O Mg O O Ti O O Ti O Mg O O Ti O O Ti O Mg O O Ti O O Ti O Mg O O Ti O O Ti O Mg O O Ti O O Ti O Mg O O Ti O O Ti O Mg O O Ti O O Ti O Mg O O Ti O O Ti O Mg O O Ti O O Ti O Mg O O Ti O O Ti O W Si W W Si W Si W W Si W W Si W Si W W Si W W Si W Si W W Si W W Si W Si W W Si W W Si W Si W W Si W W Si W Si W", "substrate_atoms": 96, "positions_from_the_learned_potential_A": [[1.87, 6.88, 6.73], [0.0, 7.48, 6.61], [1.86, 5.29, 7.83], [-0.0, 8.39, 8.3], [1.86, 7.93, 8.46], [-0.0, 6.63, 9.64], [1.87, 6.12, 9.7], [0.0, 9.25, 10.15], [0.0, 7.8, 11.51], [1.87, 6.97, 11.51], [0.0, 9.25, 12.87], [1.87, 6.15, 13.33], [-0.0, 6.66, 13.38], [1.87, 7.9, 14.62], [-0.0, 8.41, 14.67], [1.87, 5.31, 15.13], [1.87, 6.76, 16.49], [-0.0, 7.59, 16.49], [1.87, 5.31, 17.85], [-0.0, 8.41, 18.32], [1.87, 7.9, 18.36], [-0.0, 6.66, 19.61], [1.87, 6.15, 19.65], [0.0, 9.25, 20.12], [-0.0, 7.79, 21.45], [1.87, 6.99, 21.49], [0.09, 9.26, 22.82], [1.89, 6.15, 23.26], [0.03, 6.65, 23.36], [1.88, 7.96, 24.62], [0.04, 8.34, 24.52], [2.01, 5.4, 25.09], [-1.87, 6.88, 6.73], [1.87, 2.63, 6.61], [-1.87, 5.29, 7.83], [1.86, 3.54, 8.3], [-1.87, 7.93, 8.46], [1.87, 1.78, 9.64], [-1.86, 6.12, 9.7], [1.87, 4.4, 10.15], [1.87, 2.95, 11.51], [-1.87, 6.97, 11.51], [1.87, 4.4, 12.87], [-1.87, 6.15, 13.33], [1.87, 1.81, 13.38], [-1.87, 7.9, 14.62], [1.87, 3.56, 14.67], [-1.87, 5.31, 15.13], [-1.87, 6.76, 16.49], [1.87, 2.74, 16.49], [-1.87, 5.31, 17.85], [1.87, 3.56, 18.32], [-1.87, 7.9, 18.36], [1.87, 1.81, 19.61], [-1.87, 6.15, 19.65], [1.87, 4.4, 20.12], [1.86, 2.95, 21.47], [-1.87, 6.96, 21.54], [1.8, 4.4, 22.85], [-1.87, 6.16, 23.34], [1.85, 1.75, 23.44], [-1.84, 7.82, 24.51], [2.0, 3.51, 24.62], [-1.76, 5.26, 25.22], [-0.0, 2.02, 6.73], [-1.86, 2.63, 6.61], [-0.0, 0.44, 7.83], [-1.87, 3.54, 8.3], [-0.0, 3.07, 8.46], [-1.87, 1.78, 9.64], [0.0, 1.26, 9.7], [-1.87, 4.4, 10.15], [-1.87, 2.95, 11.51], [0.0, 2.12, 11.51], [-1.87, 4.4, 12.87], [0.0, 1.29, 13.33], [-1.87, 1.81, 13.38], [-0.0, 3.04, 14.62], [-1.87, 3.56, 14.67], [-0.0, 0.46, 15.13], [-0.0, 1.91, 16.49], [-1.87, 2.74, 16.49], [-0.0, 0.46, 17.85], [-1.87, 3.56, 18.32], [-0.0, 3.04, 18.36], [-1.87, 1.81, 19.61], [0.0, 1.29, 19.65], [-1.87, 4.4, 20.12], [-1.85, 2.97, 21.48], [0.01, 2.11, 21.53], [-1.8, 4.39, 22.91], [-0.03, 1.28, 23.32], [-1.87, 1.84, 23.31], [0.02, 2.93, 24.71], [-1.88, 3.51, 24.63], [5.15, 5.21, 25.09], [3.05, 3.51, 38.19], [-1.79, 4.06, 38.06], [-1.28, 1.48, 37.77], [-3.58, 5.92, 37.92], [1.76, 5.74, 38.08], [-0.75, 6.41, 37.52], [-0.06, 8.91, 37.78], [0.55, 3.55, 37.11], [1.95, 7.85, 36.56], [2.73, 2.46, 35.9], [3.26, 4.94, 35.85], [0.68, 0.81, 35.83], [0.74, 5.68, 35.7], [-1.89, 4.94, 35.55], [-1.39, 2.46, 35.36], [-0.54, 7.83, 34.96], [0.77, 3.48, 34.34], [-3.98, 4.02, 33.99], [2.12, 6.4, 33.7], [-0.46, 0.79, 33.6], [-0.46, 5.66, 33.56], [-3.06, 6.38, 33.47], [3.04, 4.03, 33.24], [-1.74, 3.48, 32.83], [-0.4, 7.84, 32.19], [0.42, 2.44, 31.77], [0.93, 4.94, 31.57], [3.93, 5.66, 31.42], [-1.66, 5.67, 31.45], [-4.23, 4.92, 31.33], [1.87, 7.29, 31.05], [2.7, 3.0, 30.69], [-1.58, 3.5, 30.06], [-0.76, 8.87, 29.63], [-0.22, 6.36, 29.45], [2.77, 5.66, 29.17], [-2.81, 5.67, 29.31], [0.21, 1.53, 29.23], [0.72, 4.02, 29.1], [-4.06, 3.52, 28.59], [2.9, 3.01, 27.96], [-1.97, 2.47, 27.51], [-1.42, 5.01, 27.27], [1.44, 5.33, 26.93], [-3.89, 5.69, 27.11], [4.85, 5.0, 27.1], [-0.32, 7.33, 27.06], [0.41, 2.96, 26.72]], "relaxed_positions_A": [[1.87, 6.88, 6.73], [0.0, 7.48, 6.61], [1.86, 5.29, 7.83], [-0.0, 8.39, 8.3], [1.86, 7.93, 8.46], [-0.0, 6.63, 9.64], [1.87, 6.12, 9.7], [0.0, 9.25, 10.15], [0.0, 7.8, 11.51], [1.87, 6.97, 11.51], [0.0, 9.25, 12.87], [1.87, 6.15, 13.33], [0.0, 6.66, 13.38], [1.87, 7.9, 14.62], [0.0, 8.41, 14.67], [1.87, 5.31, 15.13], [1.87, 6.76, 16.49], [0.0, 7.59, 16.49], [1.87, 5.31, 17.85], [0.0, 8.41, 18.32], [1.87, 7.9, 18.36], [0.0, 6.66, 19.61], [1.87, 6.15, 19.65], [0.0, 9.25, 20.12], [-0.01, 7.78, 21.46], [1.87, 6.98, 21.46], [0.09, 9.24, 22.8], [1.89, 6.15, 23.25], [0.03, 6.63, 23.34], [1.89, 7.98, 24.57], [0.03, 8.32, 24.53], [2.02, 5.41, 25.06], [-1.87, 6.88, 6.73], [1.87, 2.63, 6.61], [-1.87, 5.29, 7.83], [1.86, 3.54, 8.3], [-1.87, 7.93, 8.46], [1.87, 1.78, 9.64], [-1.86, 6.12, 9.7], [1.87, 4.4, 10.15], [1.87, 2.95, 11.51], [-1.87, 6.97, 11.51], [1.87, 4.4, 12.87], [-1.87, 6.15, 13.33], [1.87, 1.81, 13.38], [-1.87, 7.9, 14.62], [1.87, 3.56, 14.67], [-1.87, 5.31, 15.13], [-1.87, 6.76, 16.49], [1.87, 2.74, 16.49], [-1.87, 5.31, 17.85], [1.87, 3.56, 18.32], [-1.87, 7.9, 18.36], [1.87, 1.81, 19.61], [-1.87, 6.15, 19.65], [1.87, 4.4, 20.12], [1.87, 2.93, 21.48], [-1.87, 6.93, 21.51], [1.8, 4.4, 22.82], [-1.86, 6.13, 23.37], [1.85, 1.75, 23.4], [-1.84, 7.83, 24.49], [1.98, 3.52, 24.59], [-1.81, 5.26, 25.21], [-0.0, 2.02, 6.73], [-1.86, 2.63, 6.61], [-0.0, 0.44, 7.83], [-1.87, 3.54, 8.3], [-0.0, 3.07, 8.46], [-1.87, 1.78, 9.64], [0.0, 1.26, 9.7], [-1.87, 4.4, 10.15], [-1.87, 2.95, 11.51], [0.0, 2.12, 11.51], [-1.87, 4.4, 12.87], [0.0, 1.29, 13.33], [-1.87, 1.81, 13.38], [0.0, 3.04, 14.62], [-1.87, 3.56, 14.67], [0.0, 0.46, 15.13], [0.0, 1.91, 16.49], [-1.87, 2.74, 16.49], [0.0, 0.46, 17.85], [-1.87, 3.56, 18.32], [0.0, 3.04, 18.36], [-1.87, 1.81, 19.61], [0.0, 1.29, 19.65], [-1.87, 4.4, 20.12], [-1.85, 2.96, 21.48], [0.01, 2.1, 21.48], [-1.78, 4.38, 22.9], [-0.02, 1.26, 23.31], [-1.86, 1.83, 23.29], [0.03, 2.97, 24.63], [-1.87, 3.5, 24.63], [5.16, 5.23, 25.05], [3.03, 3.53, 38.19], [-1.81, 4.07, 38.05], [-1.29, 1.5, 37.77], [-3.59, 5.94, 37.92], [1.75, 5.75, 38.07], [-0.76, 6.43, 37.52], [-0.07, 8.93, 37.78], [0.54, 3.57, 37.11], [1.94, 7.87, 36.56], [2.71, 2.47, 35.9], [3.24, 4.95, 35.85], [0.67, 0.82, 35.82], [0.73, 5.69, 35.7], [-1.9, 4.96, 35.54], [-1.4, 2.48, 35.35], [-0.55, 7.85, 34.96], [0.76, 3.49, 34.34], [-4.0, 4.04, 33.99], [2.1, 6.42, 33.69], [-0.48, 0.81, 33.59], [-0.47, 5.68, 33.56], [-3.07, 6.4, 33.47], [3.03, 4.04, 33.23], [-1.75, 3.5, 32.82], [-0.41, 7.85, 32.18], [0.4, 2.46, 31.77], [0.95, 4.94, 31.57], [3.91, 5.69, 31.38], [-1.66, 5.68, 31.44], [-4.22, 4.9, 31.36], [1.87, 7.3, 31.03], [2.7, 3.02, 30.73], [-1.55, 3.52, 30.01], [-0.79, 8.91, 29.58], [-0.23, 6.43, 29.45], [2.74, 5.69, 29.12], [-2.84, 5.71, 29.3], [0.2, 1.58, 29.22], [0.74, 4.07, 29.04], [-4.06, 3.54, 28.6], [2.94, 3.01, 27.92], [-1.88, 2.49, 27.52], [-1.4, 5.02, 27.29], [1.38, 5.36, 26.88], [-3.89, 5.71, 27.11], [4.83, 5.0, 27.05], [-0.28, 7.35, 27.02], [0.45, 2.98, 26.66]], "largest_force_eV_per_A": 0.063}, "run_times": ["structure search with the learned potential PET-MAD and D3 (144 atoms): 438 s on 16 vCPUs (AMD EPYC).", "r²SCAN+rVV10 potentials and edges of a bulk crystal in our DFT code (16 atoms): 15 s on 16 vCPUs (Intel Xeon).", "HSE06 band edges of a bulk crystal in our DFT code (16 atoms): 21 s on 16 vCPUs (Intel Xeon).", "r²SCAN+rVV10 relaxation of a slab in our DFT code, 9 runs (48 to 144 atoms): 40 to 520 s each on 16 vCPUs (AMD EPYC, Intel Xeon).", "r²SCAN+rVV10 single point of a slab in our DFT code, 8 runs (48 to 144 atoms): 22 to 291 s each on 16 vCPUs (AMD EPYC, Intel Xeon)."]}